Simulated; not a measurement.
{"what": "One Ar atom of 35 eV hits bare Si(100), with buckled dimers (p(2×2)), after adding 10.2 Cl per nm², along the normal, as an ion from a plasma would", "aimed_at": "point 1 of an evenly scattered sequence", "series": "Other records change one of the energy, the projectile, the angle, the aim and the surface.", "method": "Born–Oppenheimer dynamics on r²SCAN forces from plane-wave PAW DFT in VASP, at a cutoff of 400 eV, with the PAW files Si_GW, H_GW, Cl_h and Ar_GW, the Γ point, Gaussian smearing of 0.08 eV and no dipole correction. Our script moved the atoms by velocity Verlet, with a varying time step. The slab was relaxed in r²SCAN, to forces of 0.03 eV/Å, and starts at rest, with no thermal or zero-point motion. The Ar arrives as a neutral atom with 35 eV far from the surface, and stands for an ion that has been neutralised on its way in. The atoms at the slab's back are on weak springs, with friction and a mass of at least 16 daltons, so that they take up the shock as a deep solid would. Atoms over 6.1 Å to the side of the first contact have a weaker friction, which takes up what would have spread sideways, unless the projectile has touched them or they're off their sites. Spin-polarised states are tried as atoms come loose. They're also tried every 70 steps while a bond is broken. From 285 fs on, up to 32 more trials come every four steps while a recoil of B, C, N, O, S, Se, Mo or W that has been torn from its bonds has no moment, or has come back with a high spin (when a lower one is tried), and up to 20 of them every ten steps while a bond is broken and there's no spin. A torn recoil counts as loose. If a trial's state is lower, and the atom or group that gains the moment is loose, that gets the difference back as motion, having been pulled back by too high a state. Otherwise the difference is lost. Whatever comes clear of the slab is taken out of the cell, and its energy is corrected for the rest of its way by calculating it and the slab apart. The run ends 60 fs after the last atom had 1 eV or was on its way out, or at a limit of time or steps. It goes on for up to 510 fs after the hardest collision while a halogen, or a projectile heavier than He, is driven in and most of the energy is potential, since it may then rebound. If a bond has changed, an atom other than H is over 2 Å from its place, or the slab has gained or lost an atom, it's then relaxed with its back held, which is a sudden quench. Any fall to another spin state that VASP made by itself, between trials, counts in the total's error.", "surface": "The slab was cut from the bulk crystal, with 7 atomic layers and an H-capped back. The lowest 2 layers and their H are held. The p(2×2) buckling stands in for the real face's closely related c(4×2). The modified layer is the lowest of 11,095 structures that a search on learned potentials tried, of which r²SCAN+rVV10 in our DFT code relaxed and ranked the best. It needn't be the form that a plasma leaves. For this impact it was repeated sideways, to 2 times the area and thickened by 2.7 Å of its crystal. The cell is Si₁₄₄Cl₂₄H₃₂, over 236 Å², and 15.7 Å thick. Here only 64 atoms count as its back, and the rest are free. Before the impact, as judged by distance, 24 of the cell's 24 Cl atoms are already bonded to the host (as 14 SiCl, 2 SiCl₂ and 2 SiCl₃).", "known_errors": "This is one trajectory, and no yield or mean. The first collision changes smoothly with the aim and the energy, but what leaves and what damage stays can change wholly with a shift of a few tenths of an Å, as a real surface's vibrations would bring. The surface is undamaged, where one under a plasma is soon disordered. The electrons stay in their ground state, so an ion's neutralisation energy and any heating of the electrons are left out. Along the part of its path that lies no more than 1 Å outside the slab, Lindhard and Scharff's formula puts the projectile's loss to them at 3.2 eV (9% of its energy), which is only a rough guide for so slow an atom. The usual cells' sizes and frictions were tested with the learned potential NEP89 and a ZBL repulsion, on 780 impacts of Ar at 25 to 75 eV on 13 surfaces, against cells of about 800 to 1,500 atoms, which for the amorphous ones were wider but no deeper. The projectile's fate was the same in 97%, and the energy that it kept differed by a mean 0.4% of the impact's. Where either cell lost an atom off its top, both lost as many in about 70%. The counts of broken bonds differed by 28% of their mean. This sort of impact hasn't been checked against measurements.", "doubts": ["Some of these results are doubtful; see the notes after them."], "depths": "Depths count down from the host's top, which is the highest atom of its own elements in the slab at rest, outside any loose molecule, and are negative above that. Bonds are judged by distance.", "first_atoms_near_the_line_of_flight_in_r²SCAN": [{"atom": "Cl", "depth_Å": 0.66, "off_the_line_by_Å": 1.55, "bonded_to": "1 Si", "its_shortest_bond_Å": 2.07, "Bader_charge_e": -0.73}, {"atom": "Cl", "depth_Å": 1.95, "off_the_line_by_Å": 1.81, "bonded_to": "1 Si", "its_shortest_bond_Å": 2.07, "Bader_charge_e": -0.75}, {"atom": "Si", "depth_Å": 4.05, "off_the_line_by_Å": 0.89, "bonded_to": "4 Si", "its_shortest_bond_Å": 2.36}, {"atom": "Si", "depth_Å": 5.31, "off_the_line_by_Å": 1.6, "bonded_to": "4 Si", "its_shortest_bond_Å": 2.39}], "outcome_in_r²SCAN": "The Ar is reflected, and keeps 1.28 eV (3.6% of its energy). Nothing else leaves within 702 fs. Once relaxed, atoms of the slab that have moved by over 1 Å: 1 Si and 3 Cl (the deepest began 2.8 Å beneath the host's top). The furthest move is 2.43 Å. Bonds between its remaining atoms that are broken: 1 Si–Cl and 1 Si–Si. New ones: 2 Si–Cl (2.16 to 2.28 Å).", "the_trajectory_in_r²SCAN": {"fs": 702, "steps": 272, "the_projectile's_greatest_depth_Å": 4.49, "its_closest_approaches_Å": {"Cl": 1.83, "Si": 1.88}, "falls_to_a_lower_electronic_state": ["0.03 eV at 312 fs"], "what_came_clear": [{"what": "Ar", "through": "the top", "clear_after_fs": 648, "kinetic_energy_far_away_eV": 1.28, "degrees_from_the_normal": 24, "turned_by_degrees": 156, "cost_of_the_rest_of_its_way_when_taken_out_eV": 0.02}], "greatest_kinetic_energy_of_one_of_the_slab's_atoms_eV": {"Si": {"in_the_trajectory": 2.11, "from_a_head-on_collision_of_two_free_atoms": 33.94}, "Cl": {"in_the_trajectory": 6.4, "from_a_head-on_collision_of_two_free_atoms": 34.88}}, "where_the_energy_is_at_the_end_eV": {"the_motion_of_all_that_left": 1.28, "the_motion_of_all_that_stayed": 6.06, "potential_energy": 10.39, "taken_up_by_friction": 17.02, "lost_in_changes_of_electronic_state": 0.03, "lost_by_the_total's_error": 0.21}, "some_steps": {"columns": ["fs", "the projectile's depth, Å", "its kinetic energy, eV", "its nearest atom, Å", "the slab's kinetic energy, eV", "the potential energy, eV"], "rows": [[1.0, -2.65, 35.03, "Cl 3.66", 0.0, -0.02], [6.0, -2.0, 34.96, "Cl 3.09", 0.0, 0.05], [11.0, -1.35, 34.36, "Cl 2.55", 0.01, 0.64], [16.1, -0.71, 31.76, "Cl 2.11", 0.13, 3.1], [21.5, -0.07, 26.98, "Cl 1.89", 1.35, 6.65], [27.4, 0.56, 24.33, "Cl 2.10", 4.17, 6.44], [33.6, 1.15, 19.75, "Cl 1.85", 6.66, 8.54], [36.3, 1.38, 17.75, "Cl 1.84", 8.31, 8.89], [79.3, 3.95, 12.64, "Si 2.48", 10.03, 12.25], [270.3, 3.23, 0.3, "Si 2.80", 12.77, 16.85], [495.3, 0.7, 1.18, "Si 3.00", 8.72, 12.72], [648.3, -2.4, 1.29, "Cl 4.09", 6.66, 10.93], [690.3, null, null, null, 5.99, 10.73]]}}, "the_hardest_collision": {"about": "The step with the greatest force on the projectile, before anything had left. Its potential energy counts from the slab at rest and the projectile far away, and is a single point in each method on r²SCAN's structures. ", "fs": 36.3, "depth_Å": 1.38, "nearest_atom": "Cl", "distance_Å": 1.84, "r²SCAN_force_eV_per_Å": 19.2, "the_projectile's_kinetic_energy_eV": 17.75, "potential_energy_eV": {"r²SCAN": 8.89, "r²SCAN+rVV10": 8.7, "PBEsol": 8.14, "RPBE": 9.36}, "the_methods'_spread": "1.22 eV, which is 3% of the impact's energy"}, "afterwards": {"about": "The slab was relaxed in r²SCAN to forces of 0.06 eV/Å, which can leave a few tenths of an eV of strain. The lasting energy is that of this slab, and of each atom or group that was taken out, relaxed and at rest, over the untouched slab's and the free projectile's. The other methods' are single points on r²SCAN's structures. One k-point couples the damage to its periodic images, so each method's value includes +0.14 eV, by which a shifted 2×2 mesh changes r²SCAN's on the same structures.", "lasting_energy_eV (negative is downhill)": {"r²SCAN": 4.11, "r²SCAN+rVV10": 4.12, "PBEsol": 3.52, "RPBE": 3.82}, "methods_on_its_sign": "they agree", "starting_places_with_no_like_atom_within_1_Å": "1 Si and 3 Cl", "the_furthest_moves_of_over_1_Å": ["Cl from 1.78 -0.35 -1.95 to 3.09 1.66 -1.55", "Cl from 3.25 -5.81 0.57 to 3.78 -7.04 0.61", "Cl from 2.74 1.81 0.64 to 1.94 2.22 1.50", "Si from 0.64 -4.97 -2.83 to 0.09 -5.85 -2.25"]}, "starting_structure": {"about": "36 atoms at and beneath the first contact, relaxed in r²SCAN. All places are in Cartesian Å, with x and y from the aim, and z from the host's top. The line of flight crosses x = y = 0 at z = 3.02.", "cell": [[10.872, 10.872, 0.0], [-10.872, 10.872, 0.0], [0.0, 0.0, 29.7]], "r²SCAN_gap_on_these_k-points_eV": 1.4, "atoms": ["Cl 0.24 3.94 1.03", "Cl 2.74 1.81 0.64", "Cl 3.25 5.06 0.57", "Si 1.97 3.58 0.00", "Cl -0.94 1.24 -0.66", "Cl 0.06 -4.04 -1.08", "Cl -5.04 1.19 -1.07", "Cl 5.84 1.19 -1.07", "Cl -2.55 -1.71 -1.09", "Cl 4.07 -2.50 -1.21", "Cl -2.87 4.34 -1.24", "Cl 1.78 -0.35 -1.95", "Si 1.36 3.57 -2.31", "Si -0.50 2.03 -2.52", "Si 3.10 -1.69 -2.82", "Si 0.64 -4.97 -2.83", "Si 0.64 5.90 -2.83", "Si -2.72 -0.93 -2.99", "Si -4.56 0.63 -3.00", "Si -2.21 3.56 -3.03", "Cl -4.46 -3.97 -3.03", "Si -0.88 0.11 -4.05", "Si 1.77 -3.18 -4.06", "Si 4.52 -0.34 -4.17", "Si -1.02 5.17 -4.27", "Si -3.75 2.41 -4.30", "Si -3.49 -2.71 -4.34", "Si 2.30 3.06 -4.39", "Si 0.44 -1.54 -5.31", "Si 3.22 1.15 -5.47", "Si -2.24 -4.22 -5.61", "Si -2.27 1.17 -5.64", "Si 0.45 3.90 -5.65", "Si 1.80 -0.23 -6.77", "Si -0.86 -2.84 -6.88", "Si -0.89 2.51 -6.97"]}, "notes_on_the_results": {"doubts": ["The run reached its limit of time at 702 fs, so more might yet have happened."]}, "run_times": ["r²SCAN relaxation in VASP (200 atoms): 1,520 s on 32 vCPUs (AMD EPYC).", "single points of a free atom or molecule in VASP, in several spin states (r²SCAN) (1 atoms): 32 s on 16 vCPUs (AMD EPYC).", "a leg of a r²SCAN trajectory in VASP, 9 runs (201 atoms): 1,386 to 7,616 s each on 32 vCPUs (AMD EPYC, Intel Xeon).", "single points in VASP (r²SCAN, r²SCAN+rVV10, PBEsol, RPBE), 3 runs (200 to 201 atoms): 523 to 760 s each on 32 vCPUs (AMD EPYC, Intel Xeon).", "single points of a free atom or molecule in VASP, in several spin states (r²SCAN, r²SCAN+rVV10, PBEsol, RPBE) (1 atoms): 54 s on 16 vCPUs (AMD EPYC).", "r²SCAN relaxation in VASP, after an impact (200 atoms): 3,077 s on 32 vCPUs (Intel Xeon).", "single point in VASP (r²SCAN), 2 runs (200 atoms): 723 to 904 s each on 32 vCPUs (Intel Xeon).", "r²SCAN single point in VASP, with Bader's charges by critic2 (200 atoms): 354 s on 32 vCPUs (Intel Xeon)."]}